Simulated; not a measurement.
{"interface": "coincidence interface of tetragonal MoSi2(110) with β-Si3N4(0001)", "series": ["Clean interfaces of tetragonal MoSi2(110) with liners and caps", "Clean interfaces of conductors with β-Si3N4(0001)"], "method": "Plane-wave PAW r²SCAN in our DFT code, at 0 K, with a smooth cutoff centred on 510 eV. The cell is a superlattice of 110 atoms and 53 Å², with no vacuum. The wire, MoSi2, has its own lattice, and its partner is strained to fit. The atoms and the period were relaxed with 3×3 k-points in the plane and 0.25 eV of Gaussian smearing. The works are from single points with 5×5 k-points and 0.2 eV, extrapolated to no smearing, each with a search for lower electronic states, magnetic ones included. The superlattice's k-points are staggered along z on purpose, for which our DFT code can warn of an asymmetric mesh. A parted cell has 13 Å of vacuum and a dipole correction, and was shaken and relaxed, with the atoms at the superlattice's second interface held. No reconstruction of a bare face was searched for. r²SCAN+rVV10, PBEsol and RPBE are single points on those structures, scaled to their own volumes of MoSi2.", "search": "The learned potentials PET-MAD-XS and PET-MAD proposed forms of a slab, in three independent searches. They made 76 relaxations and 160 short anneals, over translations of one crystal and over the number of MoSi2 formula units at the interface. DFT's low forms then had 12 anneals of 20 ps on another learned potential. The first three searches were then repeated from new seeds, and DFT's low forms had 56 more anneals, of 40 ps. The orientation and the partner's termination were chosen, and not searched. The interface was kept sharp, so mixing and reaction weren't tried. The wire's termination was chosen too, and it kept its formula, though a real interface may be richer in one of its elements. r²SCAN relaxed 31 of the forms. The lowest (on the finer mesh, where several were close), or a more symmetric one within 0.03 eV of it, was closed into the superlattice, whose second interface is as cut. That was relaxed again when shaken. Nothing there was over 0.05 eV lower.", "known_errors": "On the same structures of nine interfaces with small repeats and no magnetic metal, two of them with compound wires, VASP's r²SCAN (with rVV10 for one), on other k-points, gave works of separation within 0.05 J/m², and within 1.4%, of our DFT code's. In 12 interfaces with elemental wires that were drawn at random, and in five on SiO2, further anneals of twice the length, from another seed, found no form over 0.05 eV lower. No conductor's thickness was tested. A real liner is often amorphous, off its formula, oxidised or mixed with the wire, and a small cell has no widely spaced misfit dislocations.", "lab_check": "This sort missed its lab check, of works of adhesion. Differences between pairs were off by 1.35 J/m², or 143% of their measured size. Ours was the weakest of the one to three interfaces that we calculated for a pair. Those are at 0 K, and their bare faces can be far more reactive than real ones, while most measurements were made hot.", "doubts": ["Some of these results are doubtful; see the notes after them."], "works": {"about": "The work of adhesion parts the two materials, and leaves a perfect face of MoSi2, for which any atoms come from or go to its bulk. Where the interface had moved the partner's atoms far, its face was also relaxed as cut, and the lower one counts. The work of separation leaves each face with the atoms that it had at the interface, in the nearest minimum, which needn't be their lowest. The last work parts the wire itself, and leaves its 9 nearest atoms in the cell on the partner, in the nearest minimum.", "work_of_adhesion_J_m2": {"r²SCAN": 2.25, "r²SCAN+rVV10": 2.69, "PBEsol": 2.46, "RPBE": 1.76}, "work_of_separation_J_m2": {"r²SCAN": 2.25, "r²SCAN+rVV10": 2.69, "PBEsol": 2.46, "RPBE": 1.76}, "work_of_parting_within_the_wire_J_m2": {"r²SCAN": 3.57, "r²SCAN+rVV10": 4.1, "PBEsol": 4.05, "RPBE": 3.13}, "weaker_cut_by_the_works_of_separation_and_of_parting": {"between the materials": ["r²SCAN", "r²SCAN+rVV10", "PBEsol", "RPBE"]}}, "r²SCAN": {"surface_cells_of_wire_and_partner": [3, 1], "angle_between_their_shortest_lattice_vectors_deg": 29.9, "wire_strain_percent": 0, "partner_principal_strains_percent": [3.1, 2.8], "wire_thickness_A": 13.6, "partner_thickness_A": 12.1, "wire_atoms_in_a_full_layer": 9, "wire_atoms_added_at_the_interface": 0, "wires_outer_layers": [{"atoms": 9, "spacing_from_the_partners_first_layer_A": 2.05}], "pairs_across_the_interface": {"Mo-N": {"shortest_A": 2.8}, "Mo-Si": {"shortest_A": 2.46, "within_3.18_A": {"pairs_per_nm2": 5.6, "mean_A": 2.51}}, "Si-N": {"shortest_A": 1.77, "within_2.18_A": {"pairs_per_nm2": 7.5, "mean_A": 1.89}}, "Si-Si": {"shortest_A": 2.51, "within_2.66_A": {"pairs_per_nm2": 7.5, "mean_A": 2.57}}}, "layers": {"the wire's first layer": {"Mo": {"atoms": 3, "bader_charge_e": 0.11, "range_of_heights_A": 0.24}, "Si": {"atoms": 6, "bader_charge_e": 0.39, "range_of_heights_A": 0.67}}, "the partner's first layer": {"N": {"atoms": 4, "bader_charge_e": -2.35, "range_of_heights_A": 0.25}, "Si": {"atoms": 3, "bader_charge_e": 2.22, "range_of_heights_A": 0.05}}, "the wire's middle": {"Mo": {"atoms": 6, "bader_charge_e": 0.19}, "Si": {"atoms": 12, "bader_charge_e": -0.08}}, "the partner's middle": {"N": {"atoms": 8, "bader_charge_e": -2.39}, "Si": {"atoms": 6, "bader_charge_e": 3.19}}}, "work_functions_of_the_bare_faces_eV": {"wire": 4.09}, "sum_of_the_sizes_of_the_atoms_moments_muB": {"joined": 0.0, "parted between the materials": 0.0, "parted within the wire": 1.2}, "with_more_or_fewer_of_the_wires_atoms": {"about": "These are on the relaxations' mesh, with atoms taken from or given to bulk MoSi2. The search's slabs have only about 8 Å of the wire, with a free face, and could slide and rebuild.", "lowest_slab_found_by_atoms_added_eV": {"-6": 1.5, "0": 0.0, "+9": 1.35}}}, "structure": {"about": "The superlattice's repeat, relaxed in r²SCAN, in Å. The interface is at z = 12.84, with the wire below it, and x is the wire's [-111].", "cell": [[6.765, 3.918, 0.0], [-6.787, 3.918, 0.0], [-1.081, -1.004, 25.682]], "atoms": ["Si 0.941 5.972 0.062", "Si -1.413 4.756 0.240", "Mo -3.772 3.502 0.374", "Mo 5.305 3.437 0.501", "Si 0.759 0.897 0.512", "Si 3.086 4.744 0.546", "Mo 0.748 3.453 0.586", "Si -2.643 4.100 2.570", "Si -4.884 2.808 2.650", "Si -0.383 0.177 2.653", "Si 4.153 2.781 2.662", "Si 1.891 4.100 2.703", "Si -0.383 2.793 2.706", "Mo -0.377 5.404 2.713", "Mo 1.892 1.480 2.731", "Mo -2.631 1.503 2.738", "Si -1.493 4.761 4.913", "Si 0.774 0.839 4.916", "Si 3.023 4.765 4.929", "Si 0.741 6.055 4.929", "Si 3.020 2.140 4.940", "Mo -3.755 3.452 4.952", "Mo 5.275 3.449 4.955", "Si -1.503 2.144 4.961", "Mo 0.757 3.447 4.968", "Mo 1.899 1.491 7.183", "Mo -0.372 5.414 7.192", "Si 4.162 2.807 7.194", "Si -4.880 2.797 7.196", "Mo -2.620 1.486 7.200", "Si -0.357 2.801 7.214", "Si -2.635 4.096 7.216", "Si -0.372 0.172 7.219", "Si 1.878 4.102 7.236", "Si 3.032 2.155 9.420", "Mo -3.754 3.451 9.421", "Mo 0.755 3.462 9.424", "Si 0.765 0.833 9.424", "Mo 5.273 3.448 9.456", "Si -1.461 4.759 9.484", "Si -1.505 2.143 9.502", "Si 3.009 4.771 9.520", "Si 0.750 6.049 9.555", "Mo 1.894 1.488 11.520", "Si -2.609 4.069 11.592", "Si -0.412 0.333 11.605", "Mo -2.684 1.481 11.673", "Mo -0.353 5.448 11.761", "Si 1.906 3.972 11.807", "Si 4.137 2.614 11.918", "Si -5.088 3.095 12.205", "Si -0.468 2.787 12.258", "N 4.736 2.564 13.731", "N -4.587 2.675 13.852", "Si 1.534 2.173 13.855", "Si 4.023 4.197 13.860", "N 2.206 3.874 13.883", "Si 1.060 5.216 13.902", "N -0.177 2.513 13.984", "N -2.338 3.896 15.129", "Si -1.653 5.522 15.172", "Si -4.073 3.656 15.231", "Si -1.266 2.499 15.284", "N 1.988 1.334 15.313", "N 0.091 5.328 15.325", "N -2.288 1.060 15.333", "N -2.124 6.369 16.658", "N 2.176 3.872 16.686", "N -4.592 2.818 16.690", "Si 3.940 4.069 16.719", "Si 1.466 2.243 16.720", "Si 1.126 5.305 16.734", "N -0.293 2.448 16.736", "Si -1.634 5.500 18.113", "N -2.345 3.875 18.115", "Si -4.106 3.684 18.130", "Si -1.295 2.444 18.155", "N -2.321 0.995 18.157", "N 1.944 1.379 18.157", "N 0.133 5.330 18.166", "N 4.673 2.446 19.560", "N -4.618 2.832 19.567", "N -0.304 2.429 19.587", "Si 3.935 4.063 19.593", "Si 1.460 2.250 19.597", "Si 1.119 5.304 19.617", "N 2.170 3.873 19.617", "Si -4.109 3.679 21.003", "Si -1.638 5.506 21.013", "N -2.330 1.012 21.015", "N 1.961 1.383 21.023", "Si -1.289 2.447 21.029", "N -2.347 3.877 21.057", "N 0.123 5.312 21.059", "N -4.623 2.764 22.398", "N 4.633 2.502 22.407", "N -0.237 2.461 22.421", "Si 3.913 4.116 22.478", "Si 1.504 2.248 22.485", "Si 1.093 5.274 22.542", "N 2.167 3.876 22.606", "N -2.298 1.153 23.783", "N 2.047 1.276 23.806", "Si -4.085 3.576 23.821", "Si -1.728 5.633 23.895", "Si -1.153 2.476 23.900", "N -2.330 3.887 23.904", "N 0.050 5.395 23.954", "Si -2.576 1.001 25.525", "Si 1.743 1.267 25.553"]}, "notes_on_the_results": {"doubts": ["The searches didn't all end on one form, so a lower one may have been missed.", "For the cell that is parted in the wire our DFT code warned of lost_moment (in PBEsol and RPBE)."]}, "run_times": ["search for the interface's forms with the learned potentials PET-MAD-XS and PET-MAD, 6 runs (92 atoms): 369 to 765 s each on 16 vCPUs (AMD EPYC, Intel Xeon).", "r²SCAN relaxation of a bulk crystal, in our DFT code, 2 runs (6 to 14 atoms): 8 to 17 s each on 8 vCPUs (AMD EPYC).", "r²SCAN relaxation, in our DFT code, 36 runs (86 to 110 atoms): 8 to 17 s each on one H200.", "anneals by molecular dynamics, and relaxations with a learned potential, and not DFT, 10 runs (89 to 98 atoms): 284 to 744 s each on one shared H100.", "r²SCAN relaxation, in our DFT code, 2 runs (95 to 98 atoms): 13 s each on one H100.", "r²SCAN single point, in our DFT code, 3 runs (92 to 110 atoms): 8 to 30 s each on one H100.", "r²SCAN single point, in our DFT code, 6 runs (92 to 110 atoms): 9 to 39 s each on one H200.", "search for the second interface's translation with the learned potential PET-MAD (110 atoms): 122 s on 8 vCPUs (AMD EPYC).", "r²SCAN+rVV10 relaxation of a bulk crystal, in our DFT code (6 atoms): 24 s on 8 vCPUs (AMD EPYC).", "r²SCAN+rVV10 single point, in our DFT code (110 atoms): 22 s on one H200.", "PBEsol relaxation of a bulk crystal, in our DFT code (6 atoms): 18 s on 8 vCPUs (AMD EPYC).", "PBEsol single point, in our DFT code, 2 runs (110 atoms): 17 to 19 s each on one H100.", "RPBE relaxation of a bulk crystal, in our DFT code (6 atoms): 25 s on 8 vCPUs (AMD EPYC).", "RPBE single point, in our DFT code, 4 runs (110 atoms): 16 to 18 s each on one H200.", "r²SCAN+rVV10 single point, in our DFT code, 3 runs (110 atoms): 26 to 34 s each on one H100.", "PBEsol single point, in our DFT code, 2 runs (110 atoms): 16 to 17 s each on one H200."]}